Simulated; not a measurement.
{"series": "Wet etching by F⁻, with 4 further water molecules: Si–CH₃, with OH or F on the centre", "what_changes": "the number of F groups on the centre", "about": "These values are gathered from the members' own records, and the series may have further members that aren't given here. A pair of members is compared in the methods that have both. The methods disagree on it if two put it in opposite orders, each by more than any stated margin, and it's otherwise too close to tell if one is within that margin. Signs are counted likewise. A percentage is null where the mean size is within the margin. Agreement between methods doesn't show that they're right.", "quantities": [{"quantity": "the free-energy barrier at 25 °C, in kJ/mol, as the largest rise from the separate reactants, their complex or an intermediate", "methods_and_checks": ["Each cluster is a free molecule, whose name gives the bond that breaks after a dash, or as atoms 1 and 2 of its SMILES, and one step's rate isn't a film's etch rate. The functionals' values are def2-TZVPD single points by PySCF 2.15.1, in SMD water unless another continuum is named, on B3LYP-D4's structures, which a learned potential proposed, and with B3LYP-D4's vibrations. Any CCSD(T) is Psi4 1.11's DLPNO, with MP2's correction to the basis limit and ωB97M-V's solvation. The separate reactants are the cluster alone, and the etchant with its waters, each at 1 mol/L but for water, which is pure. Every method's barrier is along the path whose top is the lowest found by ωB97M-V, though it may start from a minimum beside that path, and every method's highest free energy is on that same path, which needn't be the lowest by the other methods. These calculations missed their check against measurements. ωB97M-V's barriers are 13 kJ/mol (17%) off on average for molecules in water, and order 49 of 53 clearly different pairs rightly, but its differences are about as far off as the measured ones are large. Against films' etch rates it's 27 kJ/mol (30%) off for Si, Ge and their compounds, and 44 (54%) too low for metals' oxides. It orders only 24 of 35 clear pairs of films rightly, and wrongly makes nitride faster than silica in dilute HF, and Ge slower than Si in H₂O₂."], "members": [{"member": "Si(OH)₃–CH₃", "note": "Associative.", "ωB97M-V": 176.7, "PBE0-D3(BJ)": 172.1, "r²SCAN-D4": 159.5, "LC-ωPBE-D3(BJ)": 192.4, "CCSD(T)": 180.6, "ωB97M-V in C-PCM": 167.1}, {"member": "SiF₃–CH₃", "note": "Associative. Its record lists a doubt.", "ωB97M-V": 134.2, "PBE0-D3(BJ)": 135.9, "r²SCAN-D4": 118.4, "LC-ωPBE-D3(BJ)": 141.1, "CCSD(T)": 146.4, "ωB97M-V in C-PCM": 127.0}], "agreement": {"margin": 4.0, "all methods": {"on_each_member's_sign": {"agree": 2, "disagree": 0}, "on_each_pair's_order": {"agree": 1, "disagree": 0}}, "PBE0-D3(BJ) against ωB97M-V": {"on_each_member's_sign": {"agree": 2, "disagree": 0}, "on_each_pair's_order": {"agree": 1, "disagree": 0}, "mean_difference": -1.45, "mean_absolute_difference_as_percent_of_the_mean_size": 2.0, "mean_absolute_difference_in_changes_between_members_as_percent_of_their_mean_size": 14.8}, "r²SCAN-D4 against ωB97M-V": {"on_each_member's_sign": {"agree": 2, "disagree": 0}, "on_each_pair's_order": {"agree": 1, "disagree": 0}, "mean_difference": -16.5, "mean_absolute_difference_as_percent_of_the_mean_size": 10.6, "mean_absolute_difference_in_changes_between_members_as_percent_of_their_mean_size": 3.3}, "LC-ωPBE-D3(BJ) against ωB97M-V": {"on_each_member's_sign": {"agree": 2, "disagree": 0}, "on_each_pair's_order": {"agree": 1, "disagree": 0}, "mean_difference": 11.3, "mean_absolute_difference_as_percent_of_the_mean_size": 7.3, "mean_absolute_difference_in_changes_between_members_as_percent_of_their_mean_size": 20.7}, "CCSD(T) against ωB97M-V": {"on_each_member's_sign": {"agree": 2, "disagree": 0}, "on_each_pair's_order": {"agree": 1, "disagree": 0}, "mean_difference": 8.05, "mean_absolute_difference_as_percent_of_the_mean_size": 5.2, "mean_absolute_difference_in_changes_between_members_as_percent_of_their_mean_size": 19.5}, "ωB97M-V in C-PCM against ωB97M-V": {"on_each_member's_sign": {"agree": 2, "disagree": 0}, "on_each_pair's_order": {"agree": 1, "disagree": 0}, "mean_difference": -8.4, "mean_absolute_difference_as_percent_of_the_mean_size": 5.4, "mean_absolute_difference_in_changes_between_members_as_percent_of_their_mean_size": 5.6}}}, {"quantity": "the path's highest free energy above the separate reactants at 25 °C, in kJ/mol", "methods_and_checks": ["Each cluster is a free molecule, whose name gives the bond that breaks after a dash, or as atoms 1 and 2 of its SMILES, and one step's rate isn't a film's etch rate. The functionals' values are def2-TZVPD single points by PySCF 2.15.1, in SMD water unless another continuum is named, on B3LYP-D4's structures, which a learned potential proposed, and with B3LYP-D4's vibrations. Any CCSD(T) is Psi4 1.11's DLPNO, with MP2's correction to the basis limit and ωB97M-V's solvation. The separate reactants are the cluster alone, and the etchant with its waters, each at 1 mol/L but for water, which is pure. Every method's barrier is along the path whose top is the lowest found by ωB97M-V, though it may start from a minimum beside that path, and every method's highest free energy is on that same path, which needn't be the lowest by the other methods. These calculations missed their check against measurements. ωB97M-V's barriers are 13 kJ/mol (17%) off on average for molecules in water, and order 49 of 53 clearly different pairs rightly, but its differences are about as far off as the measured ones are large. Against films' etch rates it's 27 kJ/mol (30%) off for Si, Ge and their compounds, and 44 (54%) too low for metals' oxides. It orders only 24 of 35 clear pairs of films rightly, and wrongly makes nitride faster than silica in dilute HF, and Ge slower than Si in H₂O₂."], "members": [{"member": "Si(OH)₃–CH₃", "ωB97M-V": 176.7, "PBE0-D3(BJ)": 172.1, "r²SCAN-D4": 159.5, "LC-ωPBE-D3(BJ)": 192.4, "CCSD(T)": 180.6, "ωB97M-V in C-PCM": 167.1}, {"member": "SiF₃–CH₃", "ωB97M-V": 134.2, "PBE0-D3(BJ)": 135.9, "r²SCAN-D4": 118.4, "LC-ωPBE-D3(BJ)": 141.1, "CCSD(T)": 146.4, "ωB97M-V in C-PCM": 127.0}], "agreement": {"margin": 4.0, "all methods": {"on_each_member's_sign": {"agree": 2, "disagree": 0}, "on_each_pair's_order": {"agree": 1, "disagree": 0}}, "PBE0-D3(BJ) against ωB97M-V": {"on_each_member's_sign": {"agree": 2, "disagree": 0}, "on_each_pair's_order": {"agree": 1, "disagree": 0}, "mean_difference": -1.45, "mean_absolute_difference_as_percent_of_the_mean_size": 2.0, "mean_absolute_difference_in_changes_between_members_as_percent_of_their_mean_size": 14.8}, "r²SCAN-D4 against ωB97M-V": {"on_each_member's_sign": {"agree": 2, "disagree": 0}, "on_each_pair's_order": {"agree": 1, "disagree": 0}, "mean_difference": -16.5, "mean_absolute_difference_as_percent_of_the_mean_size": 10.6, "mean_absolute_difference_in_changes_between_members_as_percent_of_their_mean_size": 3.3}, "LC-ωPBE-D3(BJ) against ωB97M-V": {"on_each_member's_sign": {"agree": 2, "disagree": 0}, "on_each_pair's_order": {"agree": 1, "disagree": 0}, "mean_difference": 11.3, "mean_absolute_difference_as_percent_of_the_mean_size": 7.3, "mean_absolute_difference_in_changes_between_members_as_percent_of_their_mean_size": 20.7}, "CCSD(T) against ωB97M-V": {"on_each_member's_sign": {"agree": 2, "disagree": 0}, "on_each_pair's_order": {"agree": 1, "disagree": 0}, "mean_difference": 8.05, "mean_absolute_difference_as_percent_of_the_mean_size": 5.2, "mean_absolute_difference_in_changes_between_members_as_percent_of_their_mean_size": 19.5}, "ωB97M-V in C-PCM against ωB97M-V": {"on_each_member's_sign": {"agree": 2, "disagree": 0}, "on_each_pair's_order": {"agree": 1, "disagree": 0}, "mean_difference": -8.4, "mean_absolute_difference_as_percent_of_the_mean_size": 5.4, "mean_absolute_difference_in_changes_between_members_as_percent_of_their_mean_size": 5.6}}}]}